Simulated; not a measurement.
{"formula": "CrCm2O6", "space_group": "C2/c", "property": "effective masses", "method": {"name": "r²SCAN without spin–orbit coupling or phonons, as the bare bands' conductivity masses, averaged over each edge's carriers at 300 K", "program": "The DFT code and BoltzTraP2 26.3.1"}, "notes": ["A carrier's mass is the harmonic mean over directions.", "The distance to the next band is the least at one k-point, among the states within 0.1 eV of the edge.", "The moments are held in their order, which a real crystal may have lost at 300 K. Another order, even of nearly the same energy, can halve or double a heavy mass.", "Values are capped at 50 mₑ. A heavier mass is only rough, and the interpolation's noise can make it far too light.", "In reality an actinide's 5f bands are much changed by spin–orbit coupling and by correlation, which are left out, so the figures for any edge that is made of them are only a rough guide.", "The remaining notes are on the crystal's structure and ground state.", "Nearly all the compounds of Cm from which the hull is built are copies of like elements' compounds, so a missing competing phase is likelier than usual.", "The gap in r²SCAN is typically 20 to 30% too narrow, by our tests.", "With spin–orbit coupling a gap in r²SCAN is usually too narrow, so it needn't be nearer the real one than the gap without.", "r²SCAN can choose the wrong magnetic order, or give one to a crystal that really has none."], "caution": "Some of these results are doubtful; see the notes after them.", "values": {"electron_mass_mₑ": 5.6, "electron_masses_by_direction_mₑ": {"along b": 2.7, "along c": 6.2, "normal to the bc plane": "over 50"}, "electron_density_of_states_mass_mₑ": 5.9, "effective_density_of_conduction_states_at_300_K_per_cm3": 3.6e+20, "distance_to_the_next_conduction_band_of_its_spin_eV": 0.0, "hole_mass_mₑ": 5.4, "hole_masses_by_direction_mₑ": {"along b": 3.6, "along c": 3.9, "normal to the bc plane": "over 50"}, "hole_density_of_states_mass_mₑ": 6.3, "effective_density_of_valence_states_at_300_K_per_cm3": 4e+20, "distance_to_the_next_valence_band_of_its_spin_eV": 0.01}, "structure": {"cell": {"a": 13.888, "b": 4.357, "c": 8.211, "beta": 107.64}, "sites": [["Cr", "4e", 0, 0.0398, 0.25], ["Cm", "8f", 0.1705, 0.4907, 0.0848], ["O", "8f", 0.0016, 0.2654, 0.4118], ["O", "8f", 0.1011, 0.174, 0.7995], ["O", "8f", 0.2418, 0.0244, 0.6209]], "relaxed_in": "r²SCAN", "starting_structure": "a guess, made by putting other elements into another crystal's structure, with its cell estimated from like compounds, by learned potentials and a fit to DFT's volumes"}, "ground_state": {"method": "r²SCAN", "program": "dft", "energy_above_hull_meV_per_atom": 0, "magnetic_order": "antiferromagnetic"}, "notes_on_the_results": {"notes": ["Electrons: 2.69 mₑ along b, 6.16 along c and 310 normal to the bc plane, with a harmonic mean of 5.58. Their density-of-states mass, with all bands and valleys, is 5.91 mₑ. At the edge's own wavevector, the next band of its spin lies 0.13 eV higher. Among the states within 0.1 eV of the edge, that vertical distance falls to zero.", "Holes: 3.60 mₑ along b, 3.85 along c and 52 normal to the bc plane, with a harmonic mean of 5.39. Their density-of-states mass, with all bands and valleys, is 6.34 mₑ. At the edge's own wavevector, the next band of its spin lies 0.08 eV lower. Among the states within 0.1 eV of the edge, that vertical distance falls to about 0.01 eV.", "The gap of these bands, 1.28 eV, is well under HSE06's, 2.57, so their edges may be other states than the real ones, or have other shapes.", "The magnetic cell is twice as large as the crystal's primitive cell. That folds the bands, so the next band can be the same one, brought from another wavevector.", "The remaining notes are on the crystal's structure and ground state.", "The ground state's band edges weren't searched for again with spin–orbit coupling, so its gap with that may be too wide."], "on_the_method": {"known_error": "We have no test on magnets or on bands as narrow as its electrons' and holes', whose masses depend strongly on the functional, and whose real carriers often hop as small polarons."}}, "run_times": {"this_property": ["r²SCAN single point with band energies, 9 runs (36 atoms, 100 k-points, spin-polarised): from 82 s (bands at 1 k-point) to 5.2 min (bands at 160 k-points) on 16 vCPUs (Intel Xeon), summing to 32 min.", "BoltzTraP2, band interpolation and Boltzmann transport (36 atoms, 36 bands, 297 irreducible k-points): 28 s on 4 vCPUs (AMD EPYC).", "Together these used 8.4 vCPU-hours."]}}